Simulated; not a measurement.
{"series": "Adsorption of the compounds MCl5 on Si(100)-(2×1), with one Cl on each dimer atom", "what_changes": "the central atom M", "about": "These values are gathered from the members' own records, and the series may have further members that aren't given here. A pair of members is compared in the methods that have both. The methods disagree on it if two put it in opposite orders, each by more than any stated margin, and it's otherwise too close to tell if one is within that margin. Signs are counted likewise. A percentage is null where the mean size is within the margin. Agreement between methods doesn't show that they're right.", "quantities": [{"quantity": "adsorption energy, in eV", "methods_and_checks": ["Plane-wave PAW DFT, with one adsorbate in a periodic slab's cell. A learned potential proposed the poses, r²SCAN+rVV10 relaxed the best, and the other functionals took its lowest structure, which they relaxed again on metals and left as it was elsewhere, so another form may be lower in them. Each value is for the lowest structure found in which the adsorbate stays whole, counted from the clean slab and the free adsorbate, and is negative for binding. A member that reacted in every start, or in effect in its lowest structure, is missing. Reactions weren't searched for and no barrier was calculated, so a member with no remark on a lower product may be only metastable too. Members can also differ in their cell, as each one's coverage shows, and unlike surfaces in their slab's thickness and in how fully they're ended."], "members": [{"member": "NbCl5", "note": "0.8 per nm²; Nb partly bonded to the surface's Cl at 3.27 Å; its class is unchecked against measurements", "r²SCAN+rVV10": -0.4, "rev-vdW-DF2": -0.34, "RPBE-D3": -0.29, "HSE06-D3": -0.49, "ωB97M-V": -0.46}, {"member": "MoCl5", "note": "0.8 per nm²; no bond to the surface; its class is unchecked against measurements", "r²SCAN+rVV10": -0.4, "rev-vdW-DF2": -0.35, "RPBE-D3": -0.38, "HSE06-D3": -0.52, "ωB97M-V": -0.45}, {"member": "TaCl5", "note": "0.8 per nm²; Ta partly bonded to the surface's Cl at 3.24 Å; its class is unchecked against measurements", "r²SCAN+rVV10": -0.39, "rev-vdW-DF2": -0.32, "RPBE-D3": -0.27, "HSE06-D3": -0.5, "ωB97M-V": -0.45}, {"member": "WCl5", "note": "0.8 per nm²; no bond to the surface; its class is unchecked against measurements", "r²SCAN+rVV10": -0.4, "rev-vdW-DF2": -0.35, "RPBE-D3": -0.38, "HSE06-D3": -0.54, "ωB97M-V": -0.46}], "agreement": {"margin": 0.05, "all methods": {"on_each_member's_sign": {"agree": 4, "disagree": 0}, "on_each_pair's_order": {"agree": 0, "disagree": 0, "too_close_to_tell": 6}}, "rev-vdW-DF2 against r²SCAN+rVV10": {"on_each_member's_sign": {"agree": 4, "disagree": 0}, "on_each_pair's_order": {"agree": 0, "disagree": 0, "too_close_to_tell": 6}, "mean_difference": 0.0575, "mean_absolute_difference_as_percent_of_the_mean_size": 14.5, "mean_absolute_difference_in_changes_between_members_as_percent_of_their_mean_size": null}, "RPBE-D3 against r²SCAN+rVV10": {"on_each_member's_sign": {"agree": 4, "disagree": 0}, "on_each_pair's_order": {"agree": 0, "disagree": 0, "too_close_to_tell": 6}, "mean_difference": 0.0675, "mean_absolute_difference_as_percent_of_the_mean_size": 17.0, "mean_absolute_difference_in_changes_between_members_as_percent_of_their_mean_size": null}, "HSE06-D3 against r²SCAN+rVV10": {"on_each_member's_sign": {"agree": 4, "disagree": 0}, "on_each_pair's_order": {"agree": 0, "disagree": 0, "too_close_to_tell": 6}, "mean_difference": -0.115, "mean_absolute_difference_as_percent_of_the_mean_size": 28.9, "mean_absolute_difference_in_changes_between_members_as_percent_of_their_mean_size": null}, "ωB97M-V against r²SCAN+rVV10": {"on_each_member's_sign": {"agree": 4, "disagree": 0}, "on_each_pair's_order": {"agree": 0, "disagree": 0, "too_close_to_tell": 6}, "mean_difference": -0.0575, "mean_absolute_difference_as_percent_of_the_mean_size": 14.5, "mean_absolute_difference_in_changes_between_members_as_percent_of_their_mean_size": null}}}]}